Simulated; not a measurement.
{"material": "P6₂22 NbGe₂(10-10) on P-4m2 AlGaAs₂(100) [zincblende (110)]", "family": "metals on semiconductors and insulators", "design": {"substrate": "AlGaAs2", "film": "NbGe2", "fit": 1}, "method": "One abrupt interface between two stoichiometric slabs in vacuum, at 0 K, with the film strained to the substrate. Indices are on the axes of each space group's standard setting. Each crystal was relaxed beforehand in r²SCAN+rVV10 in VASP. The learned potential PET-MAD ranked its faces and endings, and with D3 chose the arrangement, and but for magnetic metals and some other magnets set the film's thinning and inner displacements and each slab's far face, which DFT holds as they are. r²SCAN+rVV10 in our DFT code (PAW, 480 eV, dipole correction) relaxed up to 6 Å on each side of the interface, and the same atoms of each slab alone, for up to three pairs of endings. The values are those of the pair with the highest work of separation less the cost of its two cuts, which is the potential's less what the bare slabs gain in DFT. Band edges are those of the unstrained bulk crystals in HSE06, plus any spin–orbit shift from r²SCAN in VASP, lined up by the atoms' potentials in each slab's middle, and followed to the interface along any field there.", "check_against_measurements": {"summary": "The barriers were compared with published measurements on 249 pairs, whatever face was measured and with a pair's two barriers related by its measured gap, and were 0.45 eV off for electrons and 0.53 for holes (root mean square), with the largest misses on wide gaps. Their differences between two substrates under one metal beat predicting none, though for electrons only narrowly without the gaps of over 5 eV, but those between two metals on one substrate didn't: they were 0.44 eV off against 0.38, though 70% of those measured at 0.2 eV or more had the right sign. The works were compared with those of 62 pairs, mostly from liquid drops on ceramics or glass and then raised by 28% (the median by which the solid metals' calculated surface energies exceed their liquids' measured surface tensions), and were 0.76 J/m² too high on average, most of all on nitrides, SiC and diamond, and their differences were worse than predicting none (1.04 against 0.54 J/m²). The dipole is unchecked. Where two metals' barriers were calculated to differ by 0.65 eV or more, the measured difference was typically a third of that, so a ranking of metals is the calculation's, and may not hold in real contacts. The 25 electron barriers that were calculated at 0.6 eV or less, with 1.5 eV or more for holes, were 0.5 eV too low on average. About a fifth of the library was added after this comparison: most of its magnets, ordered alloys and semimetals, every crystal of over 24 atoms, and those with Pr, Nd or a noble gas. Eleven electron barriers with those metals, seven of them Cr's, were then 0.77 eV off, or 0.43 without Cr on BN, which was 2.2 eV too low. Three more were stopped unfinished.", "properties": {"electron barrier": {"bar": "missed, with an error in a change of substrate of 0.63 eV, against a bar of 0.40 and 1.31 for predicting no change", "least_change_taken_as_resolved": "0.65 eV"}, "hole barrier": {"bar": "missed, with an error in a change of substrate of 0.80 eV, against a bar of 0.40 and 1.71 for predicting no change", "least_change_taken_as_resolved": "0.8 eV"}}, "failed": {"a barrier's change between two metals on one substrate": "an error of 0.44 eV, against a bar of 0.40 and 0.38 for predicting no change", "work of separation": "an error in a change of 1.04 J/m², against a bar of 0.45 and 0.54 for predicting no change"}}, "known_limit": "Against measurements of liquid metals on crystals with a gap, this method's works of separation did worse than predicting no change. They are those of ideal, clean faces, and can be many times the measured ones, above all on diamond, SiC and nitrides.", "warnings": ["Under this face, AlGaAs₂'s ordered cell has planes with unlike shares of Ga and Al, where a random alloy's are alike. So its bare levels and the values belong to this ordering and ending, and needn't be the alloy's.", "AlGaAs₂ is a small ordered cell, which stands for a crystal whose mixed atoms are usually disordered. Its gap and band edges may differ from a random one's by a few tenths of an eV.", "Nothing tests how far the two crystals would react in time, or whether this interface could be grown. Other faces, endings or oxygen contents can give very different values."], "substrate": {"formula": "AlGaAs2", "space_group": "P-4m2", "lattice_lengths_A": [3.996, 3.996, 5.672], "face": "(100)", "cells_in_the_ending": 1, "outer_planes_before_relaxing": "AlAs, GaAs at 2.0 Å", "on_the_relaxed_bare_face": "each element's outermost atom lies at a depth of 0.0 Å for As, 0.7 Å for Al and 2.1 Å for Ga", "hse06_gap_eV": 1.75, "r2scan_rvv10_gap_without_spin_orbit_coupling_eV": 1.46, "spin_orbit_coupling_included": true, "bare_ionisation_energy_eV": 5.41, "bare_electron_affinity_eV": 3.66}, "film": {"formula": "NbGe2", "space_group": "P6_222", "lattice_lengths_A": [4.957, 4.957, 6.768], "face": "(10-10)", "cells_in_the_ending": 1, "outer_planes_before_relaxing": "Nb, Ge₂ at 0.7 Å, Ge at 1.4 Å, Nb₂ at 2.1 Å", "on_the_relaxed_bare_face": "each element's outermost atom lies at a depth of 0.0 Å for Nb and 0.2 Å for Ge", "note": "The lattice lengths are the unstrained crystal's, and the bare levels the strained film's.", "bare_work_function_eV": 3.82}, "fit": "2 cells of NbGe₂(10-10) on 3 of AlGaAs₂(100), with [0001] along [011], in 68.0 Å² and 126 atoms; the film is strained by +2.5% and −1.2% in the plane and −0.3% along its normal", "values": {"electron_barrier_eV": 0.89, "hole_barrier_eV": 0.86, "work_of_separation_J_per_m2": 1.38, "shortest_distance_across_A": 2.44, "interface_dipole_eV": -0.73}, "standard_errors": {"work_of_separation_J_per_m2": 0.01, "electron_barrier_eV": 0.03, "hole_barrier_eV": 0.03, "interface_dipole_eV": 0.08, "shortest_distance_across_A": 0.02}, "definitions": {"electron_barrier_eV": "The substrate's conduction edge less the Fermi level.", "hole_barrier_eV": "The Fermi level less the substrate's valence edge.", "work_of_separation_J_per_m2": "The energy to part the interface into two relaxed slabs, with the film still strained.", "shortest_distance_across_A": "The shortest distance between an atom of the substrate and one of the film.", "interface_dipole_eV": "How far joining raises the film's levels against the substrate's, from where a common vacuum level puts them.", "standard_errors": "Rough allowances for tied endings, a field in a slab, charge in r²SCAN's bands or a semimetal's gap on the k-mesh. They aren't statistical, and leave out the method's own error."}, "search": ["the learned potential PET-MAD, with D3's dispersion, relaxed 32 placings of 4 pairs of endings, and has a work of separation of 1.48 J/m² for this one", "AlGaAs₂ ends, before relaxing and in one cell of its face, in AlAs, GaAs at 2.0 Å", "NbGe₂ ends, before relaxing and in one cell of its face, in Nb, Ge₂ at 0.7 Å, Ge at 1.4 Å, Nb₂ at 2.1 Å", "AlGaAs₂'s indices are on its ordered cell's axes, and its (100) is the (110) face of its parent zincblende", "NbGe₂ is chiral, and the search may have laid it in either hand"], "other_endings": ["in the same DFT with AlGaAs₂ ending in GaAs, AlAs at 2.0 Å, which ranks 0.03 J/m² behind: electron barrier 0.96 eV, hole barrier 0.79 eV, dipole −0.89 eV and work of separation 1.35 J/m², with a bare ionisation energy of 5.51 eV for AlGaAs₂ and Nb–Ga nearest across (its joined cell's furthest atom, of Ga, moved 0.59 Å)", "in the same DFT with NbGe₂ ending in Ge₂, Ge at 0.7 Å, Nb₂ at 1.4 Å, Ge at 2.2 Å, which ranks 0.36 J/m² behind: electron barrier 1.17 eV, hole barrier 0.58 eV, dipole −0.26 eV and work of separation 1.03 J/m², with a bare work function of 4.56 eV for NbGe₂ and Ge–As nearest across (its joined cell's furthest atom, of As, moved 0.51 Å)", "another pair of endings ties with the first, in this ranking or in the potential's alone, so its values could have come first"], "bonding": "shortest distance across 2.44 Å (Nb–As, the film's atom first); contacts within 1.17 times their covalent radii and 0.7 Å of both atoms' shortest: Nb–As 2.9 per nm² at 2.44–2.97 Å, Ge–As 2.9 per nm² at 2.47–2.51 Å, Ge–Al 4.4 per nm² at 2.70–2.72 Å, Nb–Al 5.9 per nm² at 2.77–3.11 Å", "structure": {"cell_A": [[3.996, 5.672, 0.0], [-7.992, 5.672, 0.0], [0.0, 0.0, 50.4]], "symbols": "Ga As Al As Ga As Al As Ga As Al As Ga As Al As Ga As Al As Ga As Al As Ga As Al As Ga As Al As Ga As Al As Ga As Al As Ga As Al As Ga As Al As Ga As Al As Ga As Al As Ga As Al As Ga As Al As Ga As Al As Ga As Al As Ge Ge Ge Nb Nb Ge Ge Ge Nb Ge Ge Ge Nb Nb Ge Ge Ge Nb Ge Ge Ge Nb Nb Ge Ge Ge Nb Ge Ge Ge Nb Nb Ge Ge Ge Nb Ge Ge Ge Nb Nb Ge Ge Ge Nb Ge Ge Ge Nb Nb Ge Ge Ge Nb", "substrate_atoms": 72, "positions_from_the_learned_potential_A": [[-4.0, 5.25, 7.95], [-2.0, 9.75, 7.26], [-2.0, 8.52, 9.39], [-4.0, 7.1, 9.51], [-3.99, 5.65, 11.51], [-2.0, 9.89, 11.47], [-2.0, 8.51, 13.49], [-4.0, 7.09, 13.49], [-4.0, 5.67, 15.49], [-2.0, 9.92, 15.49], [-2.0, 8.51, 17.48], [-4.0, 7.09, 17.48], [-4.0, 5.67, 19.48], [-2.0, 9.92, 19.48], [-2.0, 8.51, 21.48], [-4.0, 7.09, 21.48], [-4.0, 5.67, 23.48], [-2.0, 9.92, 23.48], [-1.99, 8.54, 25.5], [-3.99, 7.12, 25.48], [-3.98, 5.71, 27.47], [-5.95, 4.26, 27.54], [-1.97, 8.53, 29.59], [-4.11, 7.31, 29.45], [-4.0, 10.93, 7.95], [1.99, 4.08, 7.26], [2.0, 2.85, 9.39], [-0.0, 1.43, 9.51], [-3.99, 11.33, 11.51], [2.0, 4.22, 11.47], [2.0, 2.84, 13.49], [-0.0, 1.42, 13.49], [0.0, 0.0, 15.49], [2.0, 4.25, 15.49], [2.0, 2.84, 17.48], [-0.0, 1.42, 17.48], [0.0, 0.0, 19.48], [2.0, 4.25, 19.48], [2.0, 2.84, 21.48], [-0.0, 1.42, 21.48], [0.0, 0.0, 23.48], [2.0, 4.25, 23.48], [1.99, 2.84, 25.49], [-0.02, 1.43, 25.5], [-4.0, 11.29, 27.45], [1.97, 4.23, 27.51], [1.83, 3.06, 29.74], [0.05, 1.33, 29.47], [-0.0, 5.25, 7.95], [-2.0, 4.08, 7.26], [-2.0, 2.85, 9.39], [-0.0, 7.1, 9.51], [0.0, 5.65, 11.51], [-2.0, 4.22, 11.47], [-2.0, 2.84, 13.49], [-0.0, 7.09, 13.49], [-0.0, 5.67, 15.49], [-2.0, 4.25, 15.49], [-2.0, 2.84, 17.48], [-0.0, 7.09, 17.48], [-0.0, 5.67, 19.48], [-2.0, 4.25, 19.48], [-2.0, 2.84, 21.48], [-0.0, 7.09, 21.48], [-0.0, 5.67, 23.48], [-2.0, 4.25, 23.48], [-2.01, 2.86, 25.51], [-0.02, 7.13, 25.37], [-0.01, 5.56, 27.18], [-2.01, 4.24, 27.57], [-1.88, 2.91, 29.71], [0.08, 7.13, 28.99], [-4.07, 7.18, 43.14], [0.18, 1.11, 43.13], [-3.95, 9.81, 42.51], [1.76, 2.95, 41.78], [-5.66, 5.33, 41.78], [2.05, 5.56, 41.22], [0.36, 1.08, 40.39], [-4.26, 7.21, 40.39], [-3.95, 9.82, 39.63], [1.69, 2.98, 38.98], [-5.59, 5.3, 38.99], [2.04, 5.56, 38.33], [-4.29, 7.21, 37.55], [0.38, 1.07, 37.55], [-3.95, 9.82, 36.8], [-5.63, 5.34, 36.11], [1.72, 2.94, 36.09], [2.03, 5.55, 35.44], [-4.29, 7.24, 34.73], [0.39, 1.04, 34.74], [-3.97, 9.8, 34.02], [1.71, 2.93, 33.24], [-5.65, 5.34, 33.34], [1.98, 5.54, 32.34], [0.35, 0.95, 31.92], [-4.29, 7.13, 31.88], [-4.01, 9.75, 31.21], [-0.07, 4.34, 43.14], [-3.82, 3.94, 43.13], [0.05, 6.97, 42.51], [-2.24, 5.79, 41.78], [-1.66, 2.5, 41.78], [-1.95, 8.39, 41.22], [-3.63, 3.91, 40.39], [-0.26, 4.37, 40.39], [0.04, 6.98, 39.63], [-2.31, 5.82, 38.98], [-1.59, 2.46, 38.99], [-1.95, 8.4, 38.33], [-0.29, 4.38, 37.55], [-3.61, 3.91, 37.55], [0.05, 6.98, 36.8], [-1.63, 2.53, 36.09], [-2.26, 5.76, 36.09], [-1.95, 8.41, 35.44], [-0.26, 4.39, 34.62], [-3.62, 3.9, 34.66], [0.06, 6.98, 34.11], [-2.28, 5.81, 33.32], [-1.6, 2.48, 33.33], [-1.98, 8.45, 32.35], [-3.29, 3.97, 31.72], [-0.58, 4.46, 31.55], [0.05, 7.1, 31.39]], "relaxed_positions_A": [[-4.0, 5.25, 7.95], [-2.0, 9.75, 7.26], [-2.0, 8.52, 9.39], [-4.0, 7.1, 9.51], [-3.99, 5.65, 11.51], [-2.0, 9.89, 11.47], [-2.0, 8.51, 13.49], [-4.0, 7.09, 13.49], [-4.0, 5.67, 15.49], [-2.0, 9.92, 15.49], [-2.0, 8.51, 17.48], [-4.0, 7.09, 17.48], [-4.0, 5.67, 19.48], [-2.0, 9.92, 19.48], [-2.0, 8.51, 21.48], [-4.0, 7.09, 21.48], [-4.0, 5.67, 23.48], [-2.0, 9.92, 23.48], [-1.99, 8.55, 25.52], [-3.98, 7.12, 25.49], [-3.99, 5.7, 27.48], [-5.96, 4.28, 27.58], [-1.91, 8.5, 29.6], [-4.08, 7.34, 29.43], [-4.0, 10.93, 7.95], [1.99, 4.08, 7.26], [2.0, 2.85, 9.39], [-0.0, 1.43, 9.51], [-3.99, 11.33, 11.51], [2.0, 4.22, 11.47], [2.0, 2.84, 13.49], [0.0, 1.42, 13.49], [0.0, 0.0, 15.49], [2.0, 4.25, 15.49], [2.0, 2.84, 17.48], [0.0, 1.42, 17.48], [0.0, 0.0, 19.48], [2.0, 4.25, 19.48], [2.0, 2.84, 21.48], [0.0, 1.42, 21.48], [0.0, 0.0, 23.48], [2.0, 4.25, 23.48], [1.99, 2.83, 25.49], [-0.01, 1.41, 25.49], [-4.0, 11.31, 27.47], [1.98, 4.23, 27.48], [1.83, 3.06, 29.68], [0.01, 1.4, 29.45], [-0.0, 5.25, 7.95], [-2.0, 4.08, 7.26], [-2.0, 2.85, 9.39], [-0.0, 7.1, 9.51], [0.0, 5.65, 11.51], [-2.0, 4.22, 11.47], [-2.0, 2.84, 13.49], [0.0, 7.09, 13.49], [0.0, 5.67, 15.49], [-2.0, 4.25, 15.49], [-2.0, 2.84, 17.48], [0.0, 7.09, 17.48], [0.0, 5.67, 19.48], [-2.0, 4.25, 19.48], [-2.0, 2.84, 21.48], [0.0, 7.09, 21.48], [0.0, 5.67, 23.48], [-2.0, 4.25, 23.48], [-2.0, 2.85, 25.51], [-0.01, 7.13, 25.38], [-0.01, 5.57, 27.21], [-2.02, 4.25, 27.55], [-1.89, 2.97, 29.7], [0.13, 7.15, 28.99], [-4.06, 7.14, 43.15], [0.18, 1.07, 43.15], [-3.94, 9.77, 42.53], [1.77, 2.91, 41.79], [-5.65, 5.29, 41.8], [2.06, 5.52, 41.24], [0.37, 1.04, 40.41], [-4.25, 7.17, 40.41], [-3.94, 9.78, 39.65], [1.7, 2.95, 39.0], [-5.58, 5.26, 39.01], [2.05, 5.52, 38.34], [-4.28, 7.18, 37.56], [0.39, 1.04, 37.56], [-3.94, 9.78, 36.82], [-5.61, 5.31, 36.11], [1.72, 2.9, 36.1], [2.05, 5.52, 35.43], [-4.29, 7.21, 34.73], [0.42, 0.99, 34.72], [-3.95, 9.75, 34.07], [1.74, 2.89, 33.19], [-5.61, 5.27, 33.35], [1.98, 5.52, 32.47], [0.4, 0.87, 31.87], [-4.32, 7.05, 31.88], [-4.11, 9.64, 31.3], [-0.06, 4.3, 43.15], [-3.81, 3.9, 43.15], [0.06, 6.94, 42.53], [-2.23, 5.75, 41.79], [-1.65, 2.46, 41.8], [-1.94, 8.36, 41.24], [-3.63, 3.88, 40.41], [-0.25, 4.33, 40.41], [0.05, 6.94, 39.65], [-2.3, 5.78, 39.0], [-1.58, 2.43, 39.01], [-1.94, 8.36, 38.34], [-0.28, 4.34, 37.56], [-3.6, 3.87, 37.56], [0.06, 6.94, 36.82], [-1.61, 2.47, 36.12], [-2.26, 5.73, 36.12], [-1.94, 8.37, 35.46], [-0.27, 4.36, 34.63], [-3.59, 3.85, 34.68], [0.05, 6.95, 34.15], [-2.27, 5.81, 33.34], [-1.58, 2.41, 33.32], [-1.97, 8.44, 32.32], [-3.33, 3.93, 31.78], [-0.62, 4.45, 31.58], [0.06, 7.06, 31.43]], "largest_force_eV_per_A": 0.039}, "run_times": ["structure search with the learned potential PET-MAD and D3 (126 atoms): 220 s on 16 vCPUs (AMD EPYC).", "r²SCAN+rVV10 potentials and edges of a bulk crystal in our DFT code (4 atoms): 7 s on 16 vCPUs (Intel Xeon).", "HSE06 band edges of a bulk crystal in our DFT code (4 atoms): 9 s on 16 vCPUs (AMD EPYC).", "r²SCAN+rVV10 relaxation of a slab in our DFT code, 7 runs (54 to 126 atoms): 47 to 563 s each on 16 vCPUs (Intel Xeon).", "r²SCAN+rVV10 single point of a slab in our DFT code, 3 runs (126 atoms): 189 to 413 s each on 60 vCPUs (Intel Xeon).", "r²SCAN+rVV10 single point of a slab in our DFT code, 4 runs (54 to 72 atoms): 85 to 136 s each on 16 vCPUs (Intel Xeon)."]}